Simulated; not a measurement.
{"formula": "Y4CoInGe4", "space_group": "C2/m", "property": "magnetic ground state among collinear orders", "method": {"name": "r²SCAN", "program": "dft", "known_error": "On metals of V to Ni other than oxides and halides in our tests, it told rightly whether a magnet has a net moment or is an antiferromagnet in 82 of 96, made strong magnets' net moments 14% too large on average, and gave moments to 13 of 22 that have no magnetic order. Its competing phases and elements may have used any of our builds. Put on one zero, their energies agreed within 0.13 meV per atom in nine of ten, but about one magnetic run in fifty ended in another state."}, "notes": ["The moments are spins alone, and a site's is that within a sphere whose radius is about 0.4 of its atom's shortest bond.", "A label such as Y1 counts that element's sites, in the structure's order.", "Plain r²SCAN's moments in the antiferromagnetic metals that we tested were about right where the measured ones are large, but 1 to 2 μB too high where those are about 2 μB or less. Plain r²SCAN also gives moments, small or large, to many metals that have no magnetic order."], "caution": "Some of these results are doubtful; see the notes after them.", "values": {"magnetic_order": "antiferromagnetic", "kind_of_order_is_decided_in_this_method": true, "net_moment_μB_per_formula_unit": 0.0, "site_moments_μB": {"Y1": [0.15, -0.15], "Y2": [0.03, -0.03], "Y3": [0.07, -0.07], "Co": [1.1, -1.1]}, "list_of_orders": [{"order": "the ground state's order (spins opposed in none of the Co–Co pairs at 3.15 Å, none at 8.28 Å and all at 9.33 Å)", "energy_meV_per_magnetic_atom": -3.9}, {"order": "parallel spins", "energy_meV_per_magnetic_atom": 0}, {"order": "spins opposed in none of the Co–Co pairs at 3.15 Å, half at 8.28 Å and all at 9.33 Å", "energy_meV_per_magnetic_atom": 10.1}, {"order": "spins opposed in none of the Co–Co pairs at 3.15 Å, all at 8.28 Å and none at 9.33 Å", "energy_meV_per_magnetic_atom": 17.2}, {"order": "spins opposed in all of the Co–Co pairs at 3.15 Å, none at 8.28 Å and none at 9.33 Å", "energy_meV_per_magnetic_atom": 64}]}, "structure": {"cell": {"a": 20.079, "b": 4.228, "c": 10.28, "beta": 104.98}, "sites": [["Y", "4i", 0.2778, 0, 0.1488], ["Y", "4i", 0.3671, 0, 0.5063], ["Y", "4i", 0.3692, 0, 0.8557], ["Y", "4i", 0.4597, 0, 0.2303], ["Co", "4i", 0.2407, 0, 0.6073], ["In", "2a", 0, 0, 0], ["In", "2c", 0, 0, 0.5], ["Ge", "4i", 0.0659, 0, 0.2827], ["Ge", "4i", 0.1368, 0, 0.6896], ["Ge", "4i", 0.141, 0, 0.9477], ["Ge", "4i", 0.2026, 0, 0.3595]], "relaxed_in": "r²SCAN", "starting_structure": "a guess, made by putting other elements into another crystal's structure, and relaxing or resizing it with learned potentials"}, "ground_state": {"method": "r²SCAN", "program": "dft", "energy_above_hull_meV_per_atom": 0}, "notes_on_the_results": {"notes": ["By their coarse meshes of k-points, the list's energies can be several meV off.", "Spins are parallel out to 8.46 Å, and opposed in all of the Co–Co pairs at 9.34 Å and in none at 10.20 Å. The spins form alternating (100) layers, 9.7 Å apart.", "This is the lowest state found from 12 collinear starts. The list's distances and energies, per Co, are from rougher runs with fewer k-points, on the structure relaxed from parallel spins. With the two compared states relaxed and with the full k-points, this state lies 6.0 meV per Co below parallel spins. The list leaves out further states, from +18.4 up."]}}